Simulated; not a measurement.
{"material": "F-43m GaN(110) on P2/c MgWO₄(010)", "family": "junctions of semiconductors and insulators", "design": {"substrate": "MgWO4", "film": "GaN F-43m", "fit": 1}, "method": "One abrupt interface between two stoichiometric slabs in vacuum, at 0 K, with the film strained to the substrate. Indices are on the axes of each space group's standard setting. Each crystal was relaxed beforehand in r²SCAN+rVV10 in VASP. The learned potential PET-MAD ranked its faces and endings, and with D3 chose the arrangement, and but for magnetic metals and some other magnets set the film's thinning and inner displacements and each slab's far face, which DFT holds as they are. r²SCAN+rVV10 in our DFT code (PAW, 480 eV, dipole correction) relaxed up to 6 Å on each side of the interface, and the same atoms of each slab alone, for up to three pairs of endings. The values are those of the pair with the highest work of separation less the cost of its two cuts, which is the potential's less what the bare slabs gain in DFT. Band edges are those of the unstrained bulk crystals in HSE06, plus any spin–orbit shift from r²SCAN in VASP, lined up by the atoms' potentials in each slab's middle, and followed to the interface along any field there.", "check_against_measurements": {"summary": "The valence offsets were compared with published measurements on 103 pairs, whatever face was measured, and the conduction offsets on 40, many of them derived from measured gaps. They were 0.91 and 0.93 eV off (root mean square). Half of the valence offsets were within 0.38 eV, but 19 missed by over 1 eV, and the worst by 3.9 eV. Sorted afterwards, those with a face that is said to be made neutral by a partly filled plane, or with a warning of a field, did no better than predicting no change, and those with a gap of over 6 eV were about 1.2 eV off. The work and the dipole are unchecked. About a fifth of the library was added after this comparison: most of its magnets, ordered alloys and semimetals, every crystal of over 24 atoms, and those with Pr, Nd or a noble gas.", "properties": {"valence offset": {"bar": "missed, with a mean error in a change of 0.92 eV, against a bar of 0.35 and 1.76 for predicting no change", "least_change_taken_as_resolved": "0.95 eV"}, "conduction offset": {"bar": "missed, with a mean error in a change of 0.70 eV, against a bar of 0.35 and 1.42 for predicting no change", "least_change_taken_as_resolved": "0.95 eV"}}}, "known_limit": "Our DFT code often warns that a k-mesh, which is shifted off Γ, lacks the crystal's symmetry. For 107 bulk crystals with that warning, the HSE06 gaps were within 0.1 eV of VASP's. Its effect on the slabs is untested.", "warnings": ["Nothing tests how far the two crystals would react in time, or whether this interface could be grown. Other faces, endings or oxygen contents can give very different values."], "substrate": {"formula": "MgWO4", "space_group": "P2/c", "lattice_lengths_A": [4.658, 5.651, 4.908], "face": "(010)", "cells_in_the_ending": 1, "outer_planes_before_relaxing": "MgO₂, W at 1.1 Å, O₂ at 1.5 Å, O₂ at 2.7 Å", "on_the_relaxed_bare_face": "each element's outermost atom lies at a depth of 0.0 Å for O, 0.5 Å for Mg and 1.1 Å for W", "hse06_gap_eV": 4.81, "r2scan_rvv10_gap_without_spin_orbit_coupling_eV": 3.78, "spin_orbit_coupling_included": true, "bare_ionisation_energy_eV": 7.97, "bare_electron_affinity_eV": 3.15}, "film": {"formula": "GaN", "space_group": "F-43m", "lattice_lengths_A": [4.497, 4.497, 4.497], "face": "(110)", "cells_in_the_ending": 1, "outer_planes_before_relaxing": "GaN, GaN at 1.6 Å", "on_the_relaxed_bare_face": "each element's outermost atom lies at a depth of 0.0 Å for N and 0.2 Å for Ga", "note": "The lattice lengths are the unstrained crystal's, and the bare levels the strained film's.", "hse06_gap_eV": 3.0, "r2scan_rvv10_gap_without_spin_orbit_coupling_eV": 2.14, "spin_orbit_coupling_included": true, "bare_ionisation_energy_eV": 6.7, "bare_electron_affinity_eV": 3.7}, "fit": "3 cells of GaN(110) on 2 of MgWO₄(010), with [001] along [100], in 45.7 Å² and 168 atoms; the film is strained by +3.8% and +2.7% in the plane and −1.5% along its normal", "values": {"valence_offset_eV": 1.9, "conduction_offset_eV": 0.09, "work_of_separation_J_per_m2": 0.81, "shortest_distance_across_A": 2.02, "interface_dipole_eV": 0.64, "alignment": "between types I and II, as the two conduction edges are nearly level"}, "standard_errors": {}, "definitions": {"valence_offset_eV": "The film's valence edge less the substrate's.", "conduction_offset_eV": "The film's conduction edge less the substrate's.", "work_of_separation_J_per_m2": "The energy to part the interface into two relaxed slabs, with the film still strained.", "shortest_distance_across_A": "The shortest distance between an atom of the substrate and one of the film.", "interface_dipole_eV": "How far joining raises the film's levels against the substrate's, from where a common vacuum level puts them."}, "search": ["the learned potential PET-MAD, with D3's dispersion, relaxed 32 placings, and has a work of separation of 0.81 J/m² for this one", "MgWO₄ ends, before relaxing and in one cell of its face, in MgO₂, W at 1.1 Å, O₂ at 1.5 Å, O₂ at 2.7 Å", "GaN ends, before relaxing and in one cell of its face, in GaN, GaN at 1.6 Å"], "other_endings": [], "bonding": "shortest distance across 2.02 Å (Ga–O, the film's atom first); contacts within 1.17 times their covalent radii and 0.7 Å of both atoms' shortest: Ga–O 4.4 per nm² at 2.02–2.08 Å, N–Mg 4.4 per nm² at 2.25–2.27 Å", "structure": {"cell_A": [[4.658, 0.0, 0.0], [0.075, 9.815, 0.0], [0.0, 0.0, 53.76]], "symbols": "O O Mg W O O O O W Mg O O O O Mg W O O O O W Mg O O O O Mg W O O O O W Mg O O O O Mg W O O O O W Mg O O O O Mg W O O O O W Mg O O O O Mg W O O O O W Mg O O O O Mg W O O O O W Mg O O O O Mg W O O O O W Mg O O Ga N Ga N Ga N Ga N Ga N Ga N Ga N Ga N Ga N Ga N Ga N Ga N Ga N Ga N Ga N Ga N Ga N Ga N Ga N Ga N Ga N Ga N Ga N Ga N Ga N Ga N Ga N Ga N Ga N Ga N Ga N Ga N Ga N Ga N Ga N Ga N", "substrate_atoms": 96, "positions_from_the_learned_potential_A": [[1.24, 4.58, 6.67], [3.47, 2.8, 6.67], [4.66, 1.23, 7.22], [2.35, 3.69, 7.73], [1.31, 2.19, 8.25], [3.35, 0.27, 8.25], [3.37, 2.74, 9.43], [1.34, 4.63, 9.43], [2.34, 1.23, 9.9], [4.69, 3.68, 10.69], [3.53, 0.48, 11.0], [1.15, 1.98, 11.0], [1.16, 4.43, 12.36], [3.55, 2.94, 12.36], [0.01, 1.23, 12.64], [2.36, 3.68, 13.47], [1.33, 2.14, 13.9], [3.35, 0.32, 13.9], [3.36, 2.77, 15.11], [1.35, 4.59, 15.11], [2.34, 1.23, 15.54], [4.69, 3.68, 16.37], [3.53, 0.48, 16.65], [1.14, 1.97, 16.65], [1.16, 4.43, 18.01], [3.55, 2.94, 18.01], [0.01, 1.23, 18.29], [2.36, 3.68, 19.12], [1.33, 2.14, 19.55], [3.35, 0.32, 19.55], [3.36, 2.77, 20.76], [1.35, 4.59, 20.76], [2.34, 1.23, 21.19], [4.69, 3.68, 22.02], [3.53, 0.48, 22.3], [1.14, 1.97, 22.3], [1.15, 4.45, 23.66], [3.54, 2.96, 23.65], [4.65, 1.22, 23.91], [2.37, 3.73, 24.76], [1.3, 2.16, 25.13], [3.35, 0.29, 25.22], [3.31, 2.82, 26.37], [1.2, 4.66, 26.42], [2.21, 1.28, 26.73], [4.6, 3.63, 27.68], [3.35, 0.63, 28.01], [1.09, 2.04, 27.81], [1.27, 9.49, 6.67], [3.5, 7.7, 6.67], [4.7, 6.14, 7.22], [2.39, 8.59, 7.73], [1.35, 7.1, 8.25], [3.39, 5.18, 8.25], [3.41, 7.65, 9.43], [1.37, 9.54, 9.43], [2.38, 6.14, 9.9], [4.72, 8.59, 10.69], [3.56, 5.38, 11.0], [1.18, 6.89, 11.0], [1.2, 9.33, 12.36], [3.59, 7.84, 12.36], [0.05, 6.13, 12.64], [2.39, 8.59, 13.47], [1.37, 7.04, 13.9], [3.38, 5.23, 13.9], [3.4, 7.68, 15.11], [1.39, 9.5, 15.11], [2.38, 6.13, 15.54], [4.72, 8.59, 16.37], [3.57, 5.39, 16.65], [1.18, 6.88, 16.65], [1.2, 9.33, 18.01], [3.59, 7.84, 18.01], [0.05, 6.13, 18.29], [2.39, 8.59, 19.12], [1.37, 7.04, 19.55], [3.38, 5.23, 19.55], [3.4, 7.68, 20.76], [1.39, 9.5, 20.76], [2.38, 6.13, 21.19], [4.72, 8.59, 22.02], [3.57, 5.39, 22.3], [1.18, 6.88, 22.3], [1.23, 9.31, 23.69], [3.6, 7.83, 23.7], [4.7, 6.13, 23.95], [2.4, 8.56, 24.81], [1.36, 7.04, 25.23], [3.34, 5.25, 25.25], [3.39, 7.66, 26.54], [1.33, 9.51, 26.42], [2.26, 6.15, 26.92], [4.7, 8.78, 27.76], [3.21, 5.11, 28.11], [1.2, 7.08, 27.95], [1.28, 2.92, 46.89], [2.15, 4.55, 47.09], [3.39, 1.29, 45.62], [4.51, 2.92, 45.58], [1.06, 2.92, 43.98], [2.19, 1.28, 44.01], [3.37, 1.29, 42.44], [4.52, 2.92, 42.44], [1.05, 2.92, 40.88], [2.18, 1.28, 40.88], [3.39, 4.56, 39.31], [4.52, 2.92, 39.31], [1.05, 2.92, 37.74], [2.2, 4.56, 37.74], [3.37, 1.29, 36.18], [4.52, 2.92, 36.18], [1.04, 2.92, 34.58], [2.19, 1.29, 34.58], [3.36, 1.3, 32.99], [4.53, 2.91, 33.0], [1.02, 2.93, 31.33], [2.19, 1.28, 31.35], [3.58, 1.24, 29.9], [4.38, 3.01, 29.86], [1.31, 6.2, 46.89], [2.18, 7.83, 47.09], [3.41, 4.56, 45.62], [4.53, 6.19, 45.58], [1.09, 6.19, 43.98], [2.21, 4.55, 44.01], [3.39, 4.56, 42.44], [4.55, 6.19, 42.44], [1.07, 6.19, 40.88], [2.2, 4.56, 40.88], [3.42, 7.83, 39.31], [4.55, 6.19, 39.31], [1.07, 6.19, 37.74], [2.23, 7.83, 37.74], [3.39, 4.56, 36.18], [4.55, 6.19, 36.18], [1.09, 6.18, 34.65], [2.2, 4.54, 34.62], [3.4, 4.55, 33.06], [4.54, 6.19, 33.13], [1.09, 6.19, 31.56], [2.15, 4.55, 31.49], [3.47, 4.67, 30.09], [4.49, 6.21, 30.19], [1.33, 9.47, 46.89], [2.13, 1.28, 47.09], [3.44, 7.83, 45.62], [4.56, 9.46, 45.58], [1.11, 9.47, 43.98], [2.24, 7.83, 44.01], [3.42, 7.83, 42.44], [4.57, 9.46, 42.44], [1.1, 9.47, 40.88], [2.23, 7.83, 40.88], [3.37, 1.29, 39.31], [4.57, 9.46, 39.31], [1.1, 9.47, 37.74], [2.18, 1.28, 37.74], [3.42, 7.83, 36.18], [4.57, 9.46, 36.18], [1.1, 9.48, 34.61], [2.21, 7.84, 34.65], [3.44, 7.83, 33.15], [4.58, 9.48, 33.04], [1.15, 9.47, 31.45], [2.21, 7.84, 31.59], [3.63, 7.81, 30.35], [4.61, 9.36, 29.94]], "relaxed_positions_A": [[1.24, 4.58, 6.67], [3.47, 2.8, 6.67], [4.66, 1.23, 7.22], [2.35, 3.69, 7.73], [1.31, 2.19, 8.25], [3.35, 0.27, 8.25], [3.37, 2.74, 9.43], [1.34, 4.63, 9.43], [2.34, 1.23, 9.9], [4.69, 3.68, 10.69], [3.53, 0.48, 11.0], [1.15, 1.98, 11.0], [1.16, 4.43, 12.36], [3.55, 2.94, 12.36], [0.01, 1.23, 12.64], [2.36, 3.68, 13.47], [1.33, 2.14, 13.9], [3.35, 0.32, 13.9], [3.36, 2.77, 15.11], [1.35, 4.59, 15.11], [2.34, 1.23, 15.54], [4.69, 3.68, 16.37], [3.53, 0.48, 16.65], [1.14, 1.97, 16.65], [1.16, 4.43, 18.01], [3.55, 2.94, 18.01], [0.01, 1.23, 18.29], [2.36, 3.68, 19.12], [1.33, 2.14, 19.55], [3.35, 0.32, 19.55], [3.36, 2.77, 20.76], [1.35, 4.59, 20.76], [2.34, 1.23, 21.19], [4.69, 3.68, 22.02], [3.53, 0.48, 22.3], [1.14, 1.97, 22.3], [1.16, 4.45, 23.66], [3.53, 2.96, 23.66], [4.64, 1.22, 23.93], [2.36, 3.72, 24.78], [1.31, 2.15, 25.13], [3.35, 0.29, 25.23], [3.32, 2.8, 26.38], [1.21, 4.64, 26.42], [2.23, 1.27, 26.76], [4.6, 3.63, 27.7], [3.35, 0.62, 28.02], [1.08, 2.03, 27.82], [1.27, 9.49, 6.67], [3.5, 7.7, 6.67], [4.7, 6.14, 7.22], [2.39, 8.59, 7.73], [1.35, 7.1, 8.25], [3.39, 5.18, 8.25], [3.41, 7.65, 9.43], [1.37, 9.54, 9.43], [2.38, 6.14, 9.9], [4.72, 8.59, 10.69], [3.56, 5.38, 11.0], [1.18, 6.89, 11.0], [1.2, 9.33, 12.36], [3.59, 7.84, 12.36], [0.05, 6.13, 12.64], [2.39, 8.59, 13.47], [1.37, 7.04, 13.9], [3.38, 5.23, 13.9], [3.4, 7.68, 15.11], [1.39, 9.5, 15.11], [2.38, 6.13, 15.54], [4.72, 8.59, 16.37], [3.57, 5.39, 16.65], [1.18, 6.88, 16.65], [1.2, 9.33, 18.01], [3.59, 7.84, 18.01], [0.05, 6.13, 18.29], [2.39, 8.59, 19.12], [1.37, 7.04, 19.55], [3.38, 5.23, 19.55], [3.4, 7.68, 20.76], [1.39, 9.5, 20.76], [2.38, 6.13, 21.19], [4.72, 8.59, 22.02], [3.57, 5.39, 22.3], [1.18, 6.88, 22.3], [1.22, 9.31, 23.7], [3.6, 7.83, 23.7], [4.7, 6.13, 23.98], [2.4, 8.56, 24.81], [1.37, 7.04, 25.23], [3.35, 5.24, 25.25], [3.4, 7.65, 26.54], [1.33, 9.5, 26.42], [2.28, 6.14, 26.92], [4.71, 8.77, 27.78], [3.21, 5.11, 28.12], [1.21, 7.06, 27.95], [1.3, 2.92, 46.91], [2.17, 4.55, 47.12], [3.4, 1.28, 45.64], [4.52, 2.91, 45.6], [1.08, 2.92, 44.0], [2.2, 1.28, 44.03], [3.38, 1.28, 42.47], [4.54, 2.92, 42.47], [1.07, 2.92, 40.9], [2.19, 1.28, 40.9], [3.41, 4.55, 39.33], [4.54, 2.92, 39.33], [1.07, 2.92, 37.77], [2.22, 4.55, 37.77], [3.38, 1.28, 36.2], [4.54, 2.92, 36.2], [1.06, 2.91, 34.61], [2.2, 1.28, 34.6], [3.38, 1.29, 33.02], [4.55, 2.9, 33.02], [1.04, 2.93, 31.36], [2.2, 1.28, 31.37], [3.61, 1.24, 29.93], [4.4, 3.0, 29.87], [1.32, 6.19, 46.91], [2.19, 7.82, 47.12], [3.43, 4.55, 45.64], [4.55, 6.19, 45.6], [1.1, 6.19, 44.0], [2.23, 4.55, 44.03], [3.41, 4.55, 42.47], [4.56, 6.19, 42.47], [1.09, 6.19, 40.9], [2.22, 4.55, 40.9], [3.43, 7.83, 39.33], [4.56, 6.19, 39.33], [1.09, 6.19, 37.77], [2.24, 7.82, 37.77], [3.41, 4.55, 36.2], [4.56, 6.19, 36.2], [1.1, 6.18, 34.67], [2.22, 4.54, 34.64], [3.41, 4.54, 33.08], [4.56, 6.18, 33.16], [1.11, 6.19, 31.59], [2.17, 4.55, 31.52], [3.5, 4.66, 30.13], [4.53, 6.21, 30.18], [1.35, 9.46, 46.91], [2.14, 1.28, 47.12], [3.45, 7.83, 45.64], [4.57, 9.46, 45.6], [1.13, 9.46, 44.0], [2.25, 7.82, 44.03], [3.43, 7.83, 42.47], [4.59, 9.46, 42.47], [1.12, 9.46, 40.9], [2.24, 7.82, 40.9], [3.38, 1.28, 39.33], [4.59, 9.46, 39.33], [1.12, 9.46, 37.77], [2.19, 1.28, 37.77], [3.43, 7.83, 36.2], [4.59, 9.46, 36.2], [1.11, 9.48, 34.63], [2.23, 7.83, 34.67], [3.46, 7.83, 33.17], [4.59, 9.47, 33.06], [1.16, 9.46, 31.48], [2.23, 7.83, 31.61], [3.65, 7.8, 30.37], [4.63, 9.35, 29.95]], "largest_force_eV_per_A": 0.013}, "run_times": ["structure search with the learned potential PET-MAD and D3 (168 atoms): 304 s on 16 vCPUs (AMD EPYC).", "r²SCAN+rVV10 potentials and edges of a bulk crystal in our DFT code, 2 runs (2 to 12 atoms): 5 to 6 s each on 16 vCPUs (AMD EPYC).", "HSE06 band edges of a bulk crystal in our DFT code, 2 runs (2 to 12 atoms): 4 to 13 s each on 16 vCPUs (AMD EPYC).", "r²SCAN+rVV10 relaxation of a slab in our DFT code, 3 runs (72 to 168 atoms): 55 to 728 s each on 16 vCPUs (AMD EPYC).", "r²SCAN+rVV10 single point of a slab in our DFT code, 3 runs (72 to 168 atoms): 57 to 195 s each on 16 vCPUs (AMD EPYC, Intel Xeon)."]}